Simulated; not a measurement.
{"series": "On oxides, a metal atom takes 2 Cl and then 1 en", "what_changes": "the surface", "about": "These values are gathered from the members' own records, and the series may have further members that aren't given here. A pair of members is compared in the methods that have both. The methods disagree on it if two put it in opposite orders, each by more than any stated margin, and it's otherwise too close to tell if one is within that margin. Signs are counted likewise. A percentage is null where the mean size is within the margin. Agreement between methods doesn't show that they're right.", "quantities": [{"quantity": "the energy to take up the last ligand, in eV", "methods_and_checks": ["A model of a step in thermal atomic layer etching. Materials and reagents are varied systematically, so this pair needn't be a known or workable etch. Each value is the energy of its equation's right side less the left, so a large positive one is a very unfavourable step. What isn't in square brackets is a gas. Each gas is the one written molecule, though some would condense or form dimers, as those of Al and Ga do strongly. Plane-wave PAW DFT, with no zero-point terms. Learned potentials proposed the structures, r²SCAN+rVV10 converged them, and any other method is a single point on those. RPBE has no dispersion term, so can put a state that dispersion binds, as it does a large adsorbed molecule, far too high. This sort of step hasn't been checked against measurements on surfaces. With two or more ligands on the atom, one search alone can miss a far lower form. "], "members": [{"member": "bare MgO(100)", "note": "[Mg with 2 Cl, 2 H] + en → [Mg with 2 Cl and 1 en, 2 H]. en is ethylenediamine. By a learned potential, the surface with 2 Cl and 1 en on its Mg atom and 2 H on its O atoms is metastable by about 0.6 eV.", "r²SCAN+rVV10": -1.59, "HSE06-D3(BJ)": -1.67, "rev-vdW-DF2": -1.4, "RPBE": -0.44, "ωB97M-V": -1.62}, {"member": "bare wurtzite ZnO(10-10)", "note": "[Zn with 2 Cl, 2 H] + en → [Zn with 2 Cl and 1 en, 2 H]. With 2 Cl, a ligand is mainly bonded to a neighbouring Zn atom. With 2 Cl and 1 en, the Zn atom has moved 6.9 Å from its site, and is already partly removed. en is ethylenediamine. By a learned potential, the surface with 2 Cl and 1 en on its Zn atom and 2 H on its O atoms is metastable by about 0.8 eV.", "r²SCAN+rVV10": -2.33, "HSE06-D3(BJ)": -2.34, "rev-vdW-DF2": -2.22, "RPBE": -1.41, "ωB97M-V": -2.28}], "agreement": {"margin": 0.03, "all methods but RPBE": {"on_each_member's_sign": {"agree": 2, "disagree": 0}, "on_each_pair's_order": {"agree": 1, "disagree": 0}}, "all methods": {"on_each_member's_sign": {"agree": 2, "disagree": 0}, "on_each_pair's_order": {"agree": 1, "disagree": 0}}, "HSE06-D3(BJ) against r²SCAN+rVV10": {"on_each_member's_sign": {"agree": 2, "disagree": 0}, "on_each_pair's_order": {"agree": 1, "disagree": 0}, "mean_difference": -0.045, "mean_absolute_difference_as_percent_of_the_mean_size": 2.3, "mean_absolute_difference_in_changes_between_members_as_percent_of_their_mean_size": 9.5}, "rev-vdW-DF2 against r²SCAN+rVV10": {"on_each_member's_sign": {"agree": 2, "disagree": 0}, "on_each_pair's_order": {"agree": 1, "disagree": 0}, "mean_difference": 0.15, "mean_absolute_difference_as_percent_of_the_mean_size": 7.7, "mean_absolute_difference_in_changes_between_members_as_percent_of_their_mean_size": 10.8}, "ωB97M-V against r²SCAN+rVV10": {"on_each_member's_sign": {"agree": 2, "disagree": 0}, "on_each_pair's_order": {"agree": 1, "disagree": 0}, "mean_difference": 0.01, "mean_absolute_difference_as_percent_of_the_mean_size": 2.0, "mean_absolute_difference_in_changes_between_members_as_percent_of_their_mean_size": 10.8}, "RPBE against r²SCAN+rVV10": {"on_each_member's_sign": {"agree": 2, "disagree": 0}, "on_each_pair's_order": {"agree": 1, "disagree": 0}, "mean_difference": 1.04, "mean_absolute_difference_as_percent_of_the_mean_size": 52.8, "mean_absolute_difference_in_changes_between_members_as_percent_of_their_mean_size": 31.1}}}, {"quantity": "the energy for the atom to leave with its ligands, in eV", "methods_and_checks": ["A model of a step in thermal atomic layer etching. Materials and reagents are varied systematically, so this pair needn't be a known or workable etch. Each value is the energy of its equation's right side less the left, so a large positive one is a very unfavourable step. What isn't in square brackets is a gas. Each gas is the one written molecule, though some would condense or form dimers, as those of Al and Ga do strongly. Plane-wave PAW DFT, with no zero-point terms. Learned potentials proposed the structures, r²SCAN+rVV10 converged them, and any other method is a single point on those. RPBE has no dispersion term, so can put a state that dispersion binds, as it does a large adsorbed molecule, far too high. This sort of step hasn't been checked against measurements on surfaces. With two or more ligands on the atom, one search alone can miss a far lower form. "], "members": [{"member": "bare MgO(100)", "note": "[Mg with 2 Cl and 1 en, 2 H] → [vacancy, 2 H] + MgCl₂(en). By a learned potential, the surface with 2 Cl and 1 en on its Mg atom and 2 H on its O atoms is metastable by about 0.6 eV.", "r²SCAN+rVV10": 2.71, "HSE06-D3(BJ)": 3.23, "rev-vdW-DF2": 2.31, "RPBE": 0.82, "ωB97M-V": 2.69}, {"member": "bare wurtzite ZnO(10-10)", "note": "[Zn with 2 Cl and 1 en, 2 H] → [vacancy, 2 H] + ZnCl₂(en). With 2 Cl and 1 en, the Zn atom has moved 6.9 Å from its site, and is already partly removed. By a learned potential, the surface with 2 Cl and 1 en on its Zn atom and 2 H on its O atoms is metastable by about 0.8 eV.", "r²SCAN+rVV10": 3.65, "HSE06-D3(BJ)": 3.74, "rev-vdW-DF2": 3.23, "RPBE": 1.76, "ωB97M-V": 3.64}], "agreement": {"margin": 0.03, "all methods but RPBE": {"on_each_member's_sign": {"agree": 2, "disagree": 0}, "on_each_pair's_order": {"agree": 1, "disagree": 0}}, "all methods": {"on_each_member's_sign": {"agree": 2, "disagree": 0}, "on_each_pair's_order": {"agree": 1, "disagree": 0}}, "HSE06-D3(BJ) against r²SCAN+rVV10": {"on_each_member's_sign": {"agree": 2, "disagree": 0}, "on_each_pair's_order": {"agree": 1, "disagree": 0}, "mean_difference": 0.305, "mean_absolute_difference_as_percent_of_the_mean_size": 9.6, "mean_absolute_difference_in_changes_between_members_as_percent_of_their_mean_size": 45.7}, "rev-vdW-DF2 against r²SCAN+rVV10": {"on_each_member's_sign": {"agree": 2, "disagree": 0}, "on_each_pair's_order": {"agree": 1, "disagree": 0}, "mean_difference": -0.41, "mean_absolute_difference_as_percent_of_the_mean_size": 12.9, "mean_absolute_difference_in_changes_between_members_as_percent_of_their_mean_size": 2.1}, "ωB97M-V against r²SCAN+rVV10": {"on_each_member's_sign": {"agree": 2, "disagree": 0}, "on_each_pair's_order": {"agree": 1, "disagree": 0}, "mean_difference": -0.015, "mean_absolute_difference_as_percent_of_the_mean_size": 0.5, "mean_absolute_difference_in_changes_between_members_as_percent_of_their_mean_size": 1.1}, "RPBE against r²SCAN+rVV10": {"on_each_member's_sign": {"agree": 2, "disagree": 0}, "on_each_pair's_order": {"agree": 1, "disagree": 0}, "mean_difference": -1.89, "mean_absolute_difference_as_percent_of_the_mean_size": 59.4, "mean_absolute_difference_in_changes_between_members_as_percent_of_their_mean_size": 0.0}}}, {"quantity": "the energy of the whole removal from this site, in eV", "methods_and_checks": ["A model of a step in thermal atomic layer etching. Materials and reagents are varied systematically, so this pair needn't be a known or workable etch. Each value is the energy of its equation's right side less the left, so a large positive one is a very unfavourable step. What isn't in square brackets is a gas. Each gas is the one written molecule, though some would condense or form dimers, as those of Al and Ga do strongly. Plane-wave PAW DFT, with no zero-point terms. Learned potentials proposed the structures, r²SCAN+rVV10 converged them, and any other method is a single point on those. RPBE has no dispersion term, so can put a state that dispersion binds, as it does a large adsorbed molecule, far too high. This sort of step hasn't been checked against measurements on surfaces. With two or more ligands on the atom, one search alone can miss a far lower form. "], "members": [{"member": "bare MgO(100)", "note": "[surface] + 2 HCl + en → [vacancy, 2 H] + MgCl₂(en).", "r²SCAN+rVV10": -1.26, "HSE06-D3(BJ)": -0.99, "rev-vdW-DF2": -1.07, "RPBE": -0.97, "ωB97M-V": -1.18}, {"member": "bare wurtzite ZnO(10-10)", "note": "[surface] + 2 HCl + en → [vacancy, 2 H] + ZnCl₂(en).", "r²SCAN+rVV10": -2.92, "HSE06-D3(BJ)": -2.87, "rev-vdW-DF2": -2.76, "RPBE": -2.7, "ωB97M-V": -2.95}], "agreement": {"margin": 0.03, "all methods but RPBE": {"on_each_member's_sign": {"agree": 2, "disagree": 0}, "on_each_pair's_order": {"agree": 1, "disagree": 0}}, "all methods": {"on_each_member's_sign": {"agree": 2, "disagree": 0}, "on_each_pair's_order": {"agree": 1, "disagree": 0}}, "HSE06-D3(BJ) against r²SCAN+rVV10": {"on_each_member's_sign": {"agree": 2, "disagree": 0}, "on_each_pair's_order": {"agree": 1, "disagree": 0}, "mean_difference": 0.16, "mean_absolute_difference_as_percent_of_the_mean_size": 7.7, "mean_absolute_difference_in_changes_between_members_as_percent_of_their_mean_size": 13.3}, "rev-vdW-DF2 against r²SCAN+rVV10": {"on_each_member's_sign": {"agree": 2, "disagree": 0}, "on_each_pair's_order": {"agree": 1, "disagree": 0}, "mean_difference": 0.175, "mean_absolute_difference_as_percent_of_the_mean_size": 8.4, "mean_absolute_difference_in_changes_between_members_as_percent_of_their_mean_size": 1.8}, "ωB97M-V against r²SCAN+rVV10": {"on_each_member's_sign": {"agree": 2, "disagree": 0}, "on_each_pair's_order": {"agree": 1, "disagree": 0}, "mean_difference": 0.025, "mean_absolute_difference_as_percent_of_the_mean_size": 2.6, "mean_absolute_difference_in_changes_between_members_as_percent_of_their_mean_size": 6.6}, "RPBE against r²SCAN+rVV10": {"on_each_member's_sign": {"agree": 2, "disagree": 0}, "on_each_pair's_order": {"agree": 1, "disagree": 0}, "mean_difference": 0.255, "mean_absolute_difference_as_percent_of_the_mean_size": 12.2, "mean_absolute_difference_in_changes_between_members_as_percent_of_their_mean_size": 4.2}}}, {"quantity": "the energy of the whole removal from the bulk crystal, in eV", "methods_and_checks": ["A model of a step in thermal atomic layer etching. Materials and reagents are varied systematically, so this pair needn't be a known or workable etch. Each value is the energy of its equation's right side less the left, so a large positive one is a very unfavourable step. What isn't in square brackets is a gas. Each gas is the one written molecule, though some would condense or form dimers, as those of Al and Ga do strongly. Plane-wave PAW DFT, with no zero-point terms. Learned potentials proposed the structures, r²SCAN+rVV10 converged them, and any other method is a single point on those. RPBE has no dispersion term, so can put a state that dispersion binds, as it does a large adsorbed molecule, far too high. This sort of step hasn't been checked against measurements on surfaces. With two or more ligands on the atom, one search alone can miss a far lower form. "], "members": [{"member": "bare MgO(100)", "note": "[Mg's share of the crystal] + 2 HCl + en → MgCl₂(en) + H₂O. It doesn't depend on the face.", "r²SCAN+rVV10": -0.81, "HSE06-D3(BJ)": -0.63, "rev-vdW-DF2": -0.81, "RPBE": -1.18, "ωB97M-V": -0.8}, {"member": "bare wurtzite ZnO(10-10)", "note": "[Zn's share of the crystal] + 2 HCl + en → ZnCl₂(en) + H₂O. It doesn't depend on the face.", "r²SCAN+rVV10": -1.67, "HSE06-D3(BJ)": -1.71, "rev-vdW-DF2": -1.66, "RPBE": -1.95, "ωB97M-V": -1.69}], "agreement": {"margin": 0.03, "all methods but RPBE": {"on_each_member's_sign": {"agree": 2, "disagree": 0}, "on_each_pair's_order": {"agree": 1, "disagree": 0}}, "all methods": {"on_each_member's_sign": {"agree": 2, "disagree": 0}, "on_each_pair's_order": {"agree": 1, "disagree": 0}}, "HSE06-D3(BJ) against r²SCAN+rVV10": {"on_each_member's_sign": {"agree": 2, "disagree": 0}, "on_each_pair's_order": {"agree": 1, "disagree": 0}, "mean_difference": 0.07, "mean_absolute_difference_as_percent_of_the_mean_size": 8.9, "mean_absolute_difference_in_changes_between_members_as_percent_of_their_mean_size": 25.6}, "rev-vdW-DF2 against r²SCAN+rVV10": {"on_each_member's_sign": {"agree": 2, "disagree": 0}, "on_each_pair's_order": {"agree": 1, "disagree": 0}, "mean_difference": 0.005, "mean_absolute_difference_as_percent_of_the_mean_size": 0.4, "mean_absolute_difference_in_changes_between_members_as_percent_of_their_mean_size": 1.2}, "ωB97M-V against r²SCAN+rVV10": {"on_each_member's_sign": {"agree": 2, "disagree": 0}, "on_each_pair's_order": {"agree": 1, "disagree": 0}, "mean_difference": -0.005, "mean_absolute_difference_as_percent_of_the_mean_size": 1.2, "mean_absolute_difference_in_changes_between_members_as_percent_of_their_mean_size": 3.5}, "RPBE against r²SCAN+rVV10": {"on_each_member's_sign": {"agree": 2, "disagree": 0}, "on_each_pair's_order": {"agree": 1, "disagree": 0}, "mean_difference": -0.325, "mean_absolute_difference_as_percent_of_the_mean_size": 26.2, "mean_absolute_difference_in_changes_between_members_as_percent_of_their_mean_size": 10.5}}}]}